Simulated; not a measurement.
{"material": "Pnma LaYO₃(110) on C2/m As₂Te₃(100)", "family": "junctions of semiconductors and insulators", "design": {"substrate": "As2Te3", "film": "LaYO3", "fit": 1}, "method": "One abrupt interface between two stoichiometric slabs in vacuum, at 0 K, with the film strained to the substrate. Indices are on the axes of each space group's standard setting. Each crystal was relaxed beforehand in r²SCAN+rVV10 in VASP. The learned potential PET-MAD ranked its faces and endings, and with D3 chose the arrangement, and but for magnetic metals and some other magnets set the film's thinning and inner displacements and each slab's far face, which DFT holds as they are. r²SCAN+rVV10 in our DFT code (PAW, 480 eV, dipole correction) relaxed up to 6 Å on each side of the interface, and the same atoms of each slab alone, for up to three pairs of endings. The values are those of the pair with the highest work of separation less the cost of its two cuts, which is the potential's less what the bare slabs gain in DFT. Band edges are those of the unstrained bulk crystals in HSE06, plus any spin–orbit shift from r²SCAN in VASP, lined up by the atoms' potentials in each slab's middle, and followed to the interface along any field there.", "check_against_measurements": {"summary": "The valence offsets were compared with published measurements on 103 pairs, whatever face was measured, and the conduction offsets on 40, many of them derived from measured gaps. They were 0.91 and 0.93 eV off (root mean square). Half of the valence offsets were within 0.38 eV, but 19 missed by over 1 eV, and the worst by 3.9 eV. Sorted afterwards, those with a face that is said to be made neutral by a partly filled plane, or with a warning of a field, did no better than predicting no change, and those with a gap of over 6 eV were about 1.2 eV off. The work and the dipole are unchecked. About a fifth of the library was added after this comparison: most of its magnets, ordered alloys and semimetals, every crystal of over 24 atoms, and those with Pr, Nd or a noble gas.", "properties": {"valence offset": {"bar": "missed, with a mean error in a change of 0.92 eV, against a bar of 0.35 and 1.76 for predicting no change", "least_change_taken_as_resolved": "0.95 eV"}, "conduction offset": {"bar": "missed, with a mean error in a change of 0.70 eV, against a bar of 0.35 and 1.42 for predicting no change", "least_change_taken_as_resolved": "0.95 eV"}}}, "known_limit": "Our DFT code often warns that a k-mesh, which is shifted off Γ, lacks the crystal's symmetry. For 107 bulk crystals with that warning, the HSE06 gaps were within 0.1 eV of VASP's. Its effect on the slabs is untested.", "warnings": ["Spin–orbit coupling may close or invert As₂Te₃'s gap, which these edges don't allow for, so they may be out by a few tenths of an eV.", "Nothing tests how far the two crystals would react in time, or whether this interface could be grown. Other faces, endings or oxygen contents can give very different values."], "caution": "Some of these results are doubtful; see the notes after them.", "substrate": {"formula": "As2Te3", "space_group": "C2/m", "lattice_lengths_A": [14.653, 4.022, 10.022], "face": "(100)", "cells_in_the_ending": 1, "outer_planes_before_relaxing": "Te, AsTe at 1.3 Å, AsTe at 2.6 Å", "on_the_relaxed_bare_face": "each element's outermost atom lies at a depth of 0.0 Å for Te and 1.2 Å for As", "hse06_gap_eV": 0.67, "r2scan_rvv10_gap_without_spin_orbit_coupling_eV": 0.57, "spin_orbit_coupling_included": true, "bare_ionisation_energy_eV": 4.88, "bare_electron_affinity_eV": 4.21}, "film": {"formula": "LaYO3", "space_group": "Pnma", "lattice_lengths_A": [6.075, 8.487, 5.868], "face": "(110)", "cells_in_the_ending": 1, "outer_planes_before_relaxing": "La, O₂ at 0.4 Å, O at 0.9 Å, Y₂ at 1.5 Å (the cut goes through a plane of LaO₃, and leaves it partly filled, with O₂)", "on_the_relaxed_bare_face": "each element's outermost atom lies at a depth of 0.0 Å for La, 0.1 Å for O and 1.2 Å for Y", "note": "The lattice lengths are the unstrained crystal's, and the bare levels the strained film's.", "hse06_gap_eV": 6.36, "r2scan_rvv10_gap_without_spin_orbit_coupling_eV": 4.99, "spin_orbit_coupling_included": true, "bare_ionisation_energy_eV": 5.43, "bare_electron_affinity_eV": -0.92}, "fit": "2 cells of LaYO₃(110) on 3 of As₂Te₃(100), with [1-10] along [001], in 120.9 Å² and 280 atoms; the film is strained by +2.8% and −4.0% in the plane and +0.5% along its normal", "values": {"valence_offset_eV": -1.67, "conduction_offset_eV": 4.02, "work_of_separation_J_per_m2": 0.62, "shortest_distance_across_A": 1.76, "interface_dipole_eV": -1.11, "alignment": "straddling (type I), with the lower conduction edge in As₂Te₃ and the higher valence edge in As₂Te₃"}, "standard_errors": {}, "definitions": {"valence_offset_eV": "The film's valence edge less the substrate's.", "conduction_offset_eV": "The film's conduction edge less the substrate's.", "work_of_separation_J_per_m2": "The energy to part the interface into two relaxed slabs, with the film still strained.", "shortest_distance_across_A": "The shortest distance between an atom of the substrate and one of the film.", "interface_dipole_eV": "How far joining raises the film's levels against the substrate's, from where a common vacuum level puts them."}, "search": ["the learned potential PET-MAD, with D3's dispersion, relaxed 32 placings, and has a work of separation of 0.75 J/m² for this one", "As₂Te₃ ends, before relaxing and in one cell of its face, in Te, AsTe at 1.3 Å, AsTe at 2.6 Å", "LaYO₃ ends, before relaxing and in one cell of its face, in La, O₂ at 0.4 Å, O at 0.9 Å, Y₂ at 1.5 Å (the cut goes through a plane of LaO₃, and leaves it partly filled, with O₂)"], "other_endings": [], "bonding": "shortest distance across 1.76 Å (O–As, the film's atom first); contacts within 1.17 times their covalent radii and 0.7 Å of both atoms' shortest: O–As 0.8 per nm² at 1.76 Å, Y–Te 3.3 per nm² at 3.09–3.83 Å, La–Te 3.3 per nm² at 3.35–3.98 Å", "structure": {"cell_A": [[0.0, 10.022, 0.0], [-12.065, 0.0, 0.0], [0.0, 0.0, 64.0]], "symbols": "Te As Te As Te Te As Te As Te Te As Te As Te Te As Te As Te Te As Te As Te Te As Te As Te Te As Te As Te Te As Te As Te Te As Te As Te Te As Te As Te Te As Te As Te Te As Te As Te Te As Te As Te Te As Te As Te Te As Te As Te Te As Te As Te Te As Te As Te Te As Te As Te Te As Te As Te Te As Te As Te Te As Te As Te Te As Te As Te Te As Te As Te Te As Te As Te La O O O Y Y O O La O O La O O Y Y O O La O O La O O Y Y O O La O O La O O Y Y O O La O O La O O Y Y O O La O O La O O Y Y O O La O O La O O Y Y O O La O O La O O Y Y O O O La La O O O Y Y O O La O O La O O Y Y O O La O O La O O Y Y O O La O O La O O Y Y O O La O O La O O Y Y O O La O O La O O Y Y O O La O O La O O Y Y O O La O O La O O Y Y O O O La", "substrate_atoms": 120, "positions_from_the_learned_potential_A": [[-6.03, 5.13, 7.44], [-8.04, 6.5, 8.64], [-4.03, 1.83, 8.85], [-6.04, 3.48, 9.98], [-6.04, 8.78, 10.28], [-4.02, 5.36, 11.0], [-8.05, 0.61, 11.31], [-6.04, 2.27, 12.43], [-6.03, 7.55, 12.61], [-8.04, 8.96, 13.81], [-4.02, 4.61, 14.81], [-6.03, 6.02, 16.01], [-6.03, 1.3, 16.19], [-4.02, 2.95, 17.3], [-4.02, 8.18, 17.57], [-6.03, 4.8, 18.35], [-6.03, 0.01, 18.62], [-4.02, 1.66, 19.73], [-4.02, 6.96, 19.91], [-6.03, 8.37, 21.12], [-6.03, 4.02, 22.11], [-8.04, 5.43, 23.31], [-4.02, 0.71, 23.49], [-6.03, 2.36, 24.6], [-6.03, 7.59, 24.87], [-4.02, 4.21, 25.66], [-8.04, 9.44, 25.93], [-6.03, 1.07, 27.04], [-6.03, 6.37, 27.21], [-8.04, 7.78, 28.42], [-4.02, 3.43, 29.41], [-6.05, 4.82, 30.66], [-6.04, 0.18, 30.7], [-4.02, 1.76, 31.92], [-4.04, 6.93, 32.1], [-6.01, 3.55, 33.02], [-6.12, 8.73, 32.95], [-4.0, 0.4, 34.32], [-3.98, 5.76, 34.46], [-6.0, 7.3, 35.53], [-2.01, 5.13, 7.44], [-4.02, 6.5, 8.64], [-0.01, 1.83, 8.85], [-2.02, 3.48, 9.98], [-2.02, 8.78, 10.28], [-0.0, 5.36, 11.0], [-4.03, 0.61, 11.31], [-2.02, 2.27, 12.43], [-2.01, 7.55, 12.61], [-4.02, 8.96, 13.81], [-0.0, 4.61, 14.81], [-2.01, 6.02, 16.01], [-2.01, 1.3, 16.19], [-0.0, 2.95, 17.3], [-0.0, 8.18, 17.57], [-2.01, 4.8, 18.35], [-2.01, 0.01, 18.62], [-0.0, 1.66, 19.73], [-0.0, 6.96, 19.91], [-2.01, 8.37, 21.12], [-2.01, 4.02, 22.11], [-4.02, 5.43, 23.31], [-0.0, 0.71, 23.49], [-2.01, 2.36, 24.6], [-2.01, 7.59, 24.87], [-0.0, 4.21, 25.66], [-4.02, 9.44, 25.93], [-2.01, 1.07, 27.04], [-2.01, 6.37, 27.21], [-4.02, 7.78, 28.42], [-0.0, 3.43, 29.41], [-1.99, 4.75, 30.61], [-2.02, 0.15, 30.69], [-12.03, 1.71, 31.91], [-12.04, 6.95, 32.09], [-2.01, 3.59, 33.03], [-2.02, 8.92, 33.1], [-12.03, 0.33, 34.22], [-0.06, 5.79, 34.45], [-2.02, 7.32, 35.58], [-10.06, 5.13, 7.44], [-0.0, 6.5, 8.64], [-8.05, 1.83, 8.85], [-10.06, 3.48, 9.98], [-10.06, 8.78, 10.28], [-8.05, 5.36, 11.0], [-0.01, 0.61, 11.31], [-10.06, 2.27, 12.43], [-10.05, 7.55, 12.61], [-12.06, 8.96, 13.81], [-8.04, 4.61, 14.81], [-10.05, 6.02, 16.01], [-10.05, 1.3, 16.19], [-8.04, 2.95, 17.3], [-8.04, 8.18, 17.57], [-10.05, 4.8, 18.35], [-10.05, 0.01, 18.62], [-8.04, 1.66, 19.73], [-8.04, 6.96, 19.91], [-10.05, 8.37, 21.12], [-10.05, 4.02, 22.11], [-12.06, 5.43, 23.31], [-8.04, 0.71, 23.49], [-10.05, 2.36, 24.6], [-10.05, 7.59, 24.87], [-8.04, 4.21, 25.66], [-12.06, 9.44, 25.93], [-10.05, 1.07, 27.04], [-10.05, 6.37, 27.21], [-12.06, 7.78, 28.42], [-8.04, 3.43, 29.41], [-10.04, 4.82, 30.68], [-10.04, 0.08, 30.78], [-8.06, 1.77, 31.94], [-8.04, 6.85, 32.19], [-10.07, 3.56, 33.02], [-9.95, 8.62, 33.02], [-8.07, 0.37, 34.34], [-7.98, 5.4, 35.23], [-10.12, 6.98, 35.93], [-9.48, 1.46, 56.56], [-10.49, 9.48, 56.26], [-1.27, 1.11, 56.2], [-2.66, 3.6, 55.89], [-0.66, 3.04, 55.22], [-9.57, 7.91, 55.15], [-10.73, 1.87, 54.66], [-11.71, 4.75, 54.37], [-0.24, 9.88, 54.41], [-2.47, 6.42, 53.93], [-11.24, 7.8, 53.89], [-3.52, 4.33, 53.83], [-2.59, 9.33, 53.86], [-1.56, 2.28, 53.43], [-9.46, 1.14, 52.79], [-0.48, 6.21, 52.92], [-11.37, 0.17, 52.21], [-10.24, 3.0, 51.86], [-9.53, 7.93, 51.79], [-1.55, 4.7, 51.57], [-10.69, 5.94, 51.56], [-0.45, 2.67, 51.35], [-1.22, 7.6, 51.28], [-2.31, 0.51, 50.99], [-0.43, 9.47, 50.36], [-9.47, 4.46, 50.36], [-10.61, 8.4, 49.74], [-11.71, 1.32, 49.42], [-0.37, 6.29, 49.34], [-2.29, 2.96, 49.13], [-11.34, 4.25, 49.1], [-3.39, 0.94, 48.9], [-2.66, 5.91, 48.82], [-1.56, 8.84, 48.5], [-9.47, 7.77, 47.88], [-0.42, 2.76, 47.88], [-11.36, 6.71, 47.25], [-10.26, 9.64, 46.93], [-9.53, 4.59, 46.85], [-1.57, 1.27, 46.65], [-10.63, 2.56, 46.62], [-0.48, 9.26, 46.42], [-1.21, 4.21, 46.34], [-2.31, 7.14, 46.02], [-0.43, 6.07, 45.39], [-9.47, 1.06, 45.4], [-10.61, 5.01, 44.77], [-11.71, 7.94, 44.45], [-0.37, 2.89, 44.37], [-2.29, 9.59, 44.17], [-11.34, 0.86, 44.14], [-3.39, 7.56, 43.94], [-2.66, 2.51, 43.86], [-1.56, 5.44, 43.54], [-9.47, 4.38, 42.92], [-0.42, 9.39, 42.91], [-11.35, 3.27, 42.31], [-10.26, 6.25, 42.01], [-9.5, 1.17, 41.88], [-1.69, 7.89, 41.8], [-10.6, 9.17, 41.71], [-0.49, 5.93, 41.46], [-1.18, 0.82, 41.41], [-2.31, 3.66, 41.08], [-0.41, 2.69, 40.49], [-9.54, 7.65, 40.37], [-10.55, 1.63, 39.79], [-11.65, 4.52, 39.44], [-0.48, 9.55, 39.43], [-2.18, 6.08, 39.42], [-11.58, 7.42, 39.48], [-3.21, 3.99, 38.84], [-2.67, 9.12, 38.96], [-1.7, 1.94, 38.64], [-9.65, 0.8, 37.92], [-0.49, 5.99, 38.1], [-11.68, 0.24, 37.45], [-10.3, 2.79, 37.08], [-1.51, 4.37, 37.13], [-0.41, 2.43, 36.71], [-3.44, 1.46, 56.56], [-4.46, 9.48, 56.26], [-7.3, 1.11, 56.2], [-8.7, 3.6, 55.89], [-6.7, 3.04, 55.22], [-3.54, 7.91, 55.15], [-4.7, 1.87, 54.66], [-5.68, 4.75, 54.37], [-6.27, 9.88, 54.41], [-8.51, 6.42, 53.93], [-5.21, 7.8, 53.89], [-9.55, 4.33, 53.83], [-8.62, 9.33, 53.86], [-7.6, 2.28, 53.43], [-3.43, 1.14, 52.79], [-6.51, 6.21, 52.92], [-5.34, 0.17, 52.21], [-4.21, 3.0, 51.86], [-3.5, 7.93, 51.79], [-7.58, 4.7, 51.57], [-4.66, 5.94, 51.56], [-6.48, 2.67, 51.35], [-7.25, 7.6, 51.28], [-8.34, 0.51, 50.99], [-6.46, 9.47, 50.36], [-3.44, 4.46, 50.36], [-4.57, 8.4, 49.74], [-5.67, 1.32, 49.42], [-6.4, 6.29, 49.34], [-8.32, 2.96, 49.13], [-5.3, 4.25, 49.1], [-9.42, 0.94, 48.9], [-8.69, 5.91, 48.82], [-7.59, 8.84, 48.5], [-3.44, 7.77, 47.88], [-6.46, 2.76, 47.88], [-5.33, 6.71, 47.25], [-4.22, 9.64, 46.93], [-3.49, 4.59, 46.85], [-7.6, 1.27, 46.65], [-4.6, 2.56, 46.62], [-6.51, 9.26, 46.42], [-7.24, 4.21, 46.34], [-8.34, 7.14, 46.02], [-6.46, 6.07, 45.39], [-3.44, 1.06, 45.4], [-4.57, 5.01, 44.77], [-5.67, 7.94, 44.45], [-6.4, 2.89, 44.37], [-8.32, 9.59, 44.17], [-5.3, 0.86, 44.14], [-9.42, 7.56, 43.94], [-8.69, 2.51, 43.86], [-7.59, 5.44, 43.54], [-3.44, 4.38, 42.92], [-6.46, 9.39, 42.91], [-5.34, 3.31, 42.29], [-4.26, 6.24, 42.01], [-3.47, 1.15, 41.89], [-7.7, 7.88, 41.77], [-4.56, 9.15, 41.73], [-6.52, 5.91, 41.51], [-7.21, 0.82, 41.39], [-8.35, 3.64, 41.08], [-6.44, 2.69, 40.45], [-3.48, 7.63, 40.38], [-4.59, 1.51, 39.82], [-5.62, 4.47, 39.35], [-6.5, 9.54, 39.45], [-8.26, 6.05, 39.4], [-5.53, 7.4, 39.47], [-9.4, 3.96, 38.92], [-8.7, 9.17, 38.97], [-7.7, 2.05, 38.54], [-3.6, 0.77, 37.99], [-6.54, 5.98, 38.21], [-5.66, 0.23, 37.42], [-4.27, 2.74, 37.1], [-7.63, 4.54, 36.78], [-6.35, 2.27, 36.64]], "relaxed_positions_A": [[-6.03, 5.13, 7.44], [-8.04, 6.5, 8.64], [-4.03, 1.83, 8.85], [-6.04, 3.48, 9.98], [-6.04, 8.78, 10.28], [-4.02, 5.36, 11.0], [-8.05, 0.61, 11.31], [-6.04, 2.27, 12.43], [-6.03, 7.55, 12.61], [-8.04, 8.96, 13.81], [-4.02, 4.61, 14.81], [-6.03, 6.02, 16.01], [-6.03, 1.3, 16.19], [-4.02, 2.95, 17.3], [-4.02, 8.18, 17.57], [-6.03, 4.8, 18.35], [-6.03, 0.01, 18.62], [-4.02, 1.66, 19.73], [-4.02, 6.96, 19.91], [-6.03, 8.37, 21.12], [-6.03, 4.02, 22.11], [-8.04, 5.43, 23.31], [-4.02, 0.71, 23.49], [-6.03, 2.36, 24.6], [-6.03, 7.59, 24.87], [-4.02, 4.21, 25.66], [-8.04, 9.44, 25.93], [-6.03, 1.07, 27.04], [-6.03, 6.37, 27.21], [-8.04, 7.78, 28.42], [-4.02, 3.43, 29.41], [-6.03, 4.8, 30.66], [-6.03, 0.14, 30.65], [-4.02, 1.73, 31.86], [-4.05, 6.9, 32.09], [-6.03, 3.51, 32.99], [-6.12, 8.73, 32.93], [-3.98, 0.4, 34.27], [-4.01, 5.81, 34.48], [-5.98, 7.38, 35.55], [-2.01, 5.13, 7.44], [-4.02, 6.5, 8.64], [-0.01, 1.83, 8.85], [-2.02, 3.48, 9.98], [-2.02, 8.78, 10.28], [-0.0, 5.36, 11.0], [-4.03, 0.61, 11.31], [-2.02, 2.27, 12.43], [-2.01, 7.55, 12.61], [-4.02, 8.96, 13.81], [0.0, 4.61, 14.81], [-2.01, 6.02, 16.01], [-2.01, 1.3, 16.19], [0.0, 2.95, 17.3], [0.0, 8.18, 17.57], [-2.01, 4.8, 18.35], [-2.01, 0.01, 18.62], [0.0, 1.66, 19.73], [0.0, 6.96, 19.91], [-2.01, 8.37, 21.12], [-2.01, 4.02, 22.11], [-4.02, 5.43, 23.31], [0.0, 0.71, 23.49], [-2.01, 2.36, 24.6], [-2.01, 7.59, 24.87], [0.0, 4.21, 25.66], [-4.02, 9.44, 25.93], [-2.01, 1.07, 27.04], [-2.01, 6.37, 27.21], [-4.02, 7.78, 28.42], [0.0, 3.43, 29.41], [-2.0, 4.78, 30.63], [-2.02, 0.15, 30.67], [-12.06, 1.69, 31.91], [-12.03, 6.9, 32.1], [-2.03, 3.56, 32.98], [-2.03, 8.9, 33.09], [-12.07, 0.32, 34.23], [-0.04, 5.79, 34.49], [-2.03, 7.34, 35.56], [-10.06, 5.13, 7.44], [-0.0, 6.5, 8.64], [-8.05, 1.83, 8.85], [-10.06, 3.48, 9.98], [-10.06, 8.78, 10.28], [-8.05, 5.36, 11.0], [-0.01, 0.61, 11.31], [-10.06, 2.27, 12.43], [-10.05, 7.55, 12.61], [-12.06, 8.96, 13.81], [-8.04, 4.61, 14.81], [-10.05, 6.02, 16.01], [-10.05, 1.3, 16.19], [-8.04, 2.95, 17.3], [-8.04, 8.18, 17.57], [-10.05, 4.8, 18.35], [-10.05, 0.01, 18.62], [-8.04, 1.66, 19.73], [-8.04, 6.96, 19.91], [-10.05, 8.37, 21.12], [-10.05, 4.02, 22.11], [-12.06, 5.43, 23.31], [-8.04, 0.71, 23.49], [-10.05, 2.36, 24.6], [-10.05, 7.59, 24.87], [-8.04, 4.21, 25.66], [-12.06, 9.44, 25.93], [-10.05, 1.07, 27.04], [-10.05, 6.37, 27.21], [-12.06, 7.78, 28.42], [-8.04, 3.43, 29.41], [-10.07, 4.8, 30.68], [-10.06, 0.07, 30.76], [-8.04, 1.75, 31.89], [-8.03, 6.9, 32.14], [-10.05, 3.5, 33.0], [-9.94, 8.59, 32.99], [-8.04, 0.36, 34.28], [-7.97, 5.42, 35.2], [-10.13, 7.04, 35.9], [-9.48, 1.43, 56.62], [-10.5, 9.45, 56.31], [-1.27, 1.08, 56.25], [-2.67, 3.58, 55.94], [-0.67, 3.01, 55.28], [-9.57, 7.88, 55.21], [-10.74, 1.84, 54.71], [-11.71, 4.73, 54.42], [-0.25, 9.86, 54.47], [-2.48, 6.39, 53.98], [-11.24, 7.77, 53.94], [-3.52, 4.3, 53.88], [-2.59, 9.3, 53.91], [-1.57, 2.25, 53.49], [-9.47, 1.11, 52.84], [-0.49, 6.19, 52.97], [-11.38, 0.15, 52.26], [-10.25, 2.97, 51.91], [-9.54, 7.91, 51.84], [-1.55, 4.67, 51.63], [-10.7, 5.92, 51.61], [-0.46, 2.65, 51.4], [-1.23, 7.58, 51.33], [-2.32, 0.49, 51.04], [-0.43, 9.44, 50.41], [-9.48, 4.43, 50.41], [-10.61, 8.38, 49.79], [-11.71, 1.29, 49.47], [-0.38, 6.26, 49.39], [-2.3, 2.94, 49.18], [-11.34, 4.23, 49.16], [-3.39, 0.91, 48.96], [-2.66, 5.88, 48.88], [-1.56, 8.81, 48.56], [-9.48, 7.75, 47.93], [-0.43, 2.74, 47.93], [-11.36, 6.68, 47.3], [-10.26, 9.61, 46.99], [-9.53, 4.56, 46.91], [-1.58, 1.24, 46.7], [-10.63, 2.53, 46.67], [-0.48, 9.23, 46.47], [-1.21, 4.18, 46.39], [-2.32, 7.12, 46.07], [-0.43, 6.05, 45.45], [-9.48, 1.04, 45.45], [-10.61, 4.98, 44.82], [-11.71, 7.92, 44.5], [-0.38, 2.86, 44.43], [-2.3, 9.57, 44.22], [-11.34, 0.83, 44.19], [-3.39, 7.54, 43.99], [-2.66, 2.48, 43.91], [-1.56, 5.42, 43.59], [-9.48, 4.35, 42.97], [-0.43, 9.36, 42.97], [-11.33, 3.26, 42.33], [-10.26, 6.21, 42.02], [-9.51, 1.13, 41.96], [-1.69, 7.88, 41.81], [-10.63, 9.14, 41.72], [-0.49, 5.9, 41.52], [-1.19, 0.8, 41.47], [-2.32, 3.62, 41.13], [-0.42, 2.65, 40.55], [-9.54, 7.62, 40.4], [-10.57, 1.6, 39.83], [-11.69, 4.46, 39.43], [-0.46, 9.51, 39.5], [-2.19, 6.03, 39.47], [-11.56, 7.38, 39.49], [-3.23, 3.94, 38.91], [-2.65, 9.06, 38.99], [-1.71, 1.92, 38.7], [-9.65, 0.78, 38.0], [-0.53, 5.97, 38.15], [-11.66, 0.22, 37.48], [-10.27, 2.77, 37.12], [-1.53, 4.37, 37.12], [-0.39, 2.43, 36.8], [-3.45, 1.43, 56.62], [-4.47, 9.45, 56.31], [-7.31, 1.08, 56.25], [-8.7, 3.58, 55.94], [-6.7, 3.01, 55.28], [-3.54, 7.88, 55.21], [-4.71, 1.84, 54.71], [-5.68, 4.73, 54.42], [-6.28, 9.86, 54.47], [-8.51, 6.39, 53.98], [-5.21, 7.77, 53.94], [-9.56, 4.3, 53.88], [-8.63, 9.3, 53.91], [-7.6, 2.25, 53.49], [-3.43, 1.11, 52.84], [-6.52, 6.19, 52.97], [-5.35, 0.15, 52.26], [-4.21, 2.97, 51.91], [-3.51, 7.91, 51.84], [-7.59, 4.67, 51.63], [-4.67, 5.92, 51.61], [-6.49, 2.65, 51.4], [-7.26, 7.58, 51.33], [-8.35, 0.49, 51.04], [-6.46, 9.44, 50.41], [-3.45, 4.43, 50.41], [-4.58, 8.38, 49.79], [-5.68, 1.29, 49.47], [-6.41, 6.26, 49.39], [-8.33, 2.94, 49.18], [-5.31, 4.23, 49.16], [-9.43, 0.91, 48.96], [-8.7, 5.88, 48.88], [-7.59, 8.81, 48.56], [-3.45, 7.75, 47.93], [-6.46, 2.74, 47.93], [-5.33, 6.68, 47.3], [-4.23, 9.61, 46.99], [-3.5, 4.56, 46.91], [-7.61, 1.24, 46.7], [-4.6, 2.53, 46.67], [-6.52, 9.23, 46.47], [-7.25, 4.18, 46.39], [-8.35, 7.12, 46.07], [-6.46, 6.05, 45.45], [-3.45, 1.04, 45.45], [-4.58, 4.98, 44.82], [-5.68, 7.92, 44.5], [-6.41, 2.86, 44.43], [-8.33, 9.57, 44.22], [-5.31, 0.83, 44.19], [-9.43, 7.54, 43.99], [-8.7, 2.48, 43.91], [-7.59, 5.42, 43.59], [-3.45, 4.35, 42.97], [-6.46, 9.36, 42.97], [-5.33, 3.29, 42.31], [-4.26, 6.2, 42.03], [-3.48, 1.12, 41.96], [-7.69, 7.88, 41.77], [-4.6, 9.13, 41.73], [-6.53, 5.88, 41.56], [-7.22, 0.8, 41.45], [-8.34, 3.63, 41.14], [-6.44, 2.65, 40.5], [-3.48, 7.6, 40.42], [-4.6, 1.48, 39.85], [-5.65, 4.39, 39.29], [-6.5, 9.49, 39.52], [-8.27, 6.01, 39.41], [-5.52, 7.35, 39.48], [-9.42, 3.93, 39.02], [-8.69, 9.12, 38.98], [-7.71, 2.02, 38.6], [-3.6, 0.73, 38.06], [-6.54, 5.96, 38.23], [-5.63, 0.19, 37.44], [-4.23, 2.67, 37.1], [-7.61, 4.56, 36.7], [-6.33, 2.25, 36.75]], "largest_force_eV_per_A": 0.061}, "notes_on_the_results": {"warnings": ["LaYO₃'s bare levels, and so the dipole, are those of its partly filled plane, and may be far from a real surface's. So may the line-up, where the crystals hardly bond."]}, "run_times": ["structure search with the learned potential PET-MAD and D3 (280 atoms): 768 s on 16 vCPUs (AMD EPYC).", "r²SCAN+rVV10 potentials and edges of a bulk crystal in our DFT code, 2 runs (10 to 20 atoms): 6 to 8 s each on 16 vCPUs (AMD EPYC).", "HSE06 band edges of a bulk crystal in our DFT code (10 atoms): 19 s on 16 vCPUs (AMD EPYC).", "HSE06 band edges of a bulk crystal in our DFT code (20 atoms): 29 s on 60 vCPUs (AMD EPYC).", "r²SCAN+rVV10 relaxation of a slab in our DFT code, 3 runs (120 to 280 atoms): 232 to 3,606 s each on 16 vCPUs (AMD EPYC).", "r²SCAN+rVV10 single point of a slab in our DFT code, 3 runs (120 to 280 atoms): 87 to 1,100 s each on 16 vCPUs (AMD EPYC, Intel Xeon)."]}